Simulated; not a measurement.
{"material": "P-3m1 Ti₂O(01-11) on F-43m GaP(110)", "family": "metals on semiconductors and insulators", "design": {"substrate": "GaP", "film": "Ti2O", "fit": 1}, "method": "One abrupt interface between two stoichiometric slabs in vacuum, at 0 K, with the film strained to the substrate. Indices are on the axes of each space group's standard setting. Each crystal was relaxed beforehand in r²SCAN+rVV10 in VASP. The learned potential PET-MAD ranked its faces and endings, and with D3 chose the arrangement, and but for magnetic metals and some other magnets set the film's thinning and inner displacements and each slab's far face, which DFT holds as they are. r²SCAN+rVV10 in our DFT code (PAW, 480 eV, dipole correction) relaxed up to 6 Å on each side of the interface, and the same atoms of each slab alone, for up to three pairs of endings. The values are those of the pair with the highest work of separation less the cost of its two cuts, which is the potential's less what the bare slabs gain in DFT. Band edges are those of the unstrained bulk crystals in HSE06, plus any spin–orbit shift from r²SCAN in VASP, lined up by the atoms' potentials in each slab's middle, and followed to the interface along any field there.", "check_against_measurements": {"summary": "The barriers were compared with published measurements on 249 pairs, whatever face was measured and with a pair's two barriers related by its measured gap, and were 0.45 eV off for electrons and 0.53 for holes (root mean square), with the largest misses on wide gaps. Their differences between two substrates under one metal beat predicting none, though for electrons only narrowly without the gaps of over 5 eV, but those between two metals on one substrate didn't: they were 0.44 eV off against 0.38, though 70% of those measured at 0.2 eV or more had the right sign. The works were compared with those of 62 pairs, mostly from liquid drops on ceramics or glass and then raised by 28% (the median by which the solid metals' calculated surface energies exceed their liquids' measured surface tensions), and were 0.76 J/m² too high on average, most of all on nitrides, SiC and diamond, and their differences were worse than predicting none (1.04 against 0.54 J/m²). The dipole is unchecked. Where two metals' barriers were calculated to differ by 0.65 eV or more, the measured difference was typically a third of that, so a ranking of metals is the calculation's, and may not hold in real contacts. The 25 electron barriers that were calculated at 0.6 eV or less, with 1.5 eV or more for holes, were 0.5 eV too low on average. About a fifth of the library was added after this comparison: most of its magnets, ordered alloys and semimetals, every crystal of over 24 atoms, and those with Pr, Nd or a noble gas. Eleven electron barriers with those metals, seven of them Cr's, were then 0.77 eV off, or 0.43 without Cr on BN, which was 2.2 eV too low. Three more were stopped unfinished.", "properties": {"electron barrier": {"bar": "missed, with an error in a change of substrate of 0.63 eV, against a bar of 0.40 and 1.31 for predicting no change", "least_change_taken_as_resolved": "0.65 eV"}, "hole barrier": {"bar": "missed, with an error in a change of substrate of 0.80 eV, against a bar of 0.40 and 1.71 for predicting no change", "least_change_taken_as_resolved": "0.8 eV"}}, "failed": {"a barrier's change between two metals on one substrate": "an error of 0.44 eV, against a bar of 0.40 and 0.38 for predicting no change", "work of separation": "an error in a change of 1.04 J/m², against a bar of 0.45 and 0.54 for predicting no change"}}, "known_limit": "Against measurements of liquid metals on crystals with a gap, this method's works of separation did worse than predicting no change. They are those of ideal, clean faces, and can be many times the measured ones, above all on diamond, SiC and nitrides. Our DFT code often warns that a k-mesh, which is shifted off Γ, lacks the crystal's symmetry. For 107 bulk crystals with that warning, the HSE06 gaps were within 0.1 eV of VASP's. Its effect on the slabs is untested.", "warnings": ["Nothing tests how far the two crystals would react in time, or whether this interface could be grown. Other faces, endings or oxygen contents can give very different values."], "substrate": {"formula": "GaP", "space_group": "F-43m", "lattice_lengths_A": [5.434, 5.434, 5.434], "face": "(110)", "cells_in_the_ending": 1, "outer_planes_before_relaxing": "GaP, GaP at 1.9 Å", "on_the_relaxed_bare_face": "each element's outermost atom lies at a depth of 0.0 Å for P and 0.6 Å for Ga", "hse06_gap_eV": 2.21, "r2scan_rvv10_gap_without_spin_orbit_coupling_eV": 1.79, "spin_orbit_coupling_included": true, "bare_ionisation_energy_eV": 5.74, "bare_electron_affinity_eV": 3.53}, "film": {"formula": "Ti2O", "space_group": "P-3m1", "lattice_lengths_A": [2.948, 2.948, 4.814], "face": "(01-11)", "cells_in_the_ending": 1, "outer_planes_before_relaxing": "Ti₂O, Ti₂O at 2.4 Å", "on_the_relaxed_bare_face": "each element's outermost atom lies at a depth of 0.0 Å for O and 0.1 Å for Ti", "note": "The lattice lengths are the unstrained crystal's, and the bare levels the strained film's.", "bare_work_function_eV": 3.56}, "fit": "5 cells of Ti₂O(01-11) on 4 of GaP(110), with [5-1-4-3] along [1-1-1], in 83.5 Å² and 170 atoms; the film is strained by +4.3% and −0.3% in the plane and −0.5% along its normal", "values": {"electron_barrier_eV": 1.26, "hole_barrier_eV": 0.95, "work_of_separation_J_per_m2": 2.06, "shortest_distance_across_A": 2.49, "interface_dipole_eV": -1.23}, "standard_errors": {}, "definitions": {"electron_barrier_eV": "The substrate's conduction edge less the Fermi level.", "hole_barrier_eV": "The Fermi level less the substrate's valence edge.", "work_of_separation_J_per_m2": "The energy to part the interface into two relaxed slabs, with the film still strained.", "shortest_distance_across_A": "The shortest distance between an atom of the substrate and one of the film.", "interface_dipole_eV": "How far joining raises the film's levels against the substrate's, from where a common vacuum level puts them."}, "search": ["the learned potential PET-MAD, with D3's dispersion, relaxed 32 placings, and has a work of separation of 2.11 J/m² for this one", "GaP ends, before relaxing and in one cell of its face, in GaP, GaP at 1.9 Å", "Ti₂O ends, before relaxing and in one cell of its face, in Ti₂O, Ti₂O at 2.4 Å"], "other_endings": [], "bonding": "shortest distance across 2.49 Å (Ti–P, the film's atom first); contacts within 1.17 times their covalent radii and 0.7 Å of both atoms' shortest: Ti–P 9.6 per nm² at 2.49–2.82 Å, Ti–Ga 14.4 per nm² at 2.67–3.10 Å", "structure": {"cell_A": [[7.685, 5.434, 0.0], [-7.685, 5.434, 0.0], [0.0, 0.0, 44.8]], "symbols": "Ga P Ga P Ga P Ga P Ga P Ga P Ga P Ga P Ga P Ga P Ga P Ga P Ga P Ga P Ga P Ga P Ga P Ga P Ga P Ga P Ga P Ga P Ga P Ga P Ga P Ga P Ga P Ga P Ga P Ga P Ga P Ga P Ga P Ga P Ga P Ga P Ga P Ga P Ga P Ga P Ti O Ti Ti O Ti Ti O Ti Ti O Ti Ti O Ti Ti O Ti Ti O Ti Ti O Ti Ti O Ti Ti O Ti Ti O Ti Ti O Ti Ti O Ti Ti O Ti Ti O Ti Ti O Ti Ti O Ti Ti O Ti Ti O Ti Ti O Ti Ti O Ti Ti O Ti Ti O Ti Ti O Ti Ti O Ti Ti O Ti Ti O Ti Ti O Ti Ti O Ti Ti O Ti", "substrate_atoms": 80, "positions_from_the_learned_potential_A": [[-1.93, 7.77, 7.49], [-3.85, 6.64, 6.89], [-3.84, 5.44, 8.94], [5.76, 4.08, 9.02], [-1.92, 8.14, 10.95], [-3.84, 6.77, 10.91], [-3.84, 5.43, 12.85], [-1.92, 9.51, 12.85], [-1.92, 8.15, 14.77], [-3.84, 6.79, 14.77], [-3.84, 5.43, 16.69], [-1.92, 9.51, 16.69], [-1.92, 8.15, 18.61], [-3.84, 6.79, 18.61], [-3.83, 5.45, 20.54], [-1.94, 9.5, 20.56], [-1.88, 8.22, 22.55], [-3.76, 6.79, 22.48], [-3.7, 5.48, 24.43], [5.82, 4.31, 24.43], [1.92, 2.34, 7.49], [-0.01, 1.2, 6.89], [-0.0, 0.0, 8.94], [1.92, 4.08, 9.02], [1.92, 2.7, 10.95], [-0.0, 1.34, 10.91], [0.0, 0.0, 12.85], [1.92, 4.08, 12.85], [1.92, 2.72, 14.77], [-0.0, 1.36, 14.77], [0.0, 0.0, 16.69], [1.92, 4.08, 16.69], [1.92, 2.72, 18.61], [-0.0, 1.36, 18.61], [0.0, 10.78, 20.44], [1.92, 4.1, 20.5], [1.96, 2.64, 22.3], [-0.0, 1.38, 22.23], [0.01, 0.4, 24.27], [1.87, 3.84, 24.25], [1.92, 7.77, 7.49], [-0.01, 6.64, 6.89], [-0.0, 5.44, 8.94], [-5.77, 4.08, 9.02], [1.92, 8.14, 10.95], [-0.0, 6.77, 10.91], [0.0, 5.43, 12.85], [1.92, 9.51, 12.85], [1.92, 8.15, 14.77], [-0.0, 6.79, 14.77], [0.0, 5.43, 16.69], [1.92, 9.51, 16.69], [1.92, 8.15, 18.61], [-0.0, 6.79, 18.61], [0.0, 5.48, 20.58], [1.94, 9.5, 20.56], [1.89, 8.22, 22.55], [-0.0, 6.81, 22.58], [-0.0, 5.31, 24.41], [-5.81, 4.3, 24.42], [-1.93, 2.34, 7.49], [3.84, 6.64, 6.89], [3.84, 5.44, 8.94], [-1.92, 4.08, 9.02], [-1.92, 2.7, 10.95], [3.84, 6.77, 10.91], [3.84, 5.43, 12.85], [-1.92, 4.08, 12.85], [-1.92, 2.72, 14.77], [3.84, 6.79, 14.77], [3.84, 5.43, 16.69], [-1.92, 4.08, 16.69], [-1.92, 2.72, 18.61], [3.84, 6.79, 18.61], [3.83, 5.45, 20.54], [-1.92, 4.1, 20.5], [-1.96, 2.64, 22.3], [3.76, 6.79, 22.48], [3.7, 5.48, 24.43], [-1.87, 3.84, 24.24], [-0.0, 10.43, 37.83], [1.53, 9.07, 37.91], [1.53, 2.14, 37.55], [1.53, 9.24, 35.7], [1.53, 2.28, 35.51], [-0.01, 0.78, 35.4], [1.53, 2.66, 33.46], [-0.01, 1.12, 33.32], [-6.15, 5.03, 33.17], [-0.01, 1.45, 31.23], [-6.15, 5.37, 31.06], [-0.0, 9.3, 30.95], [-6.17, 5.7, 28.92], [-0.0, 9.62, 28.77], [-0.0, 2.64, 28.7], [-0.0, 9.8, 26.55], [-1.51, 8.23, 26.82], [1.54, 1.64, 26.37], [-4.62, 5.0, 37.83], [-3.08, 3.63, 37.91], [-3.09, 7.58, 37.55], [-3.08, 3.81, 35.7], [-3.08, 7.71, 35.51], [-4.62, 6.21, 35.4], [-3.08, 8.09, 33.46], [-4.62, 6.56, 33.32], [-3.08, 5.03, 33.17], [-4.62, 6.89, 31.23], [-3.08, 5.37, 31.09], [-4.61, 3.85, 30.95], [-3.08, 5.67, 29.0], [-4.64, 4.17, 28.82], [3.06, 2.64, 28.76], [-4.68, 4.42, 26.73], [1.5, 8.23, 26.82], [-3.07, 6.96, 26.63], [4.61, 5.0, 37.83], [-1.54, 9.07, 37.91], [-1.55, 2.14, 37.55], [-1.54, 9.24, 35.7], [-1.54, 2.28, 35.51], [4.61, 6.21, 35.4], [-1.54, 2.66, 33.46], [4.61, 6.56, 33.32], [6.14, 5.03, 33.17], [4.6, 6.89, 31.23], [6.14, 5.37, 31.06], [4.61, 3.85, 30.95], [6.16, 5.7, 28.92], [4.63, 4.17, 28.82], [-3.06, 2.64, 28.76], [4.68, 4.42, 26.73], [3.16, 2.92, 26.75], [-1.54, 1.64, 26.37], [-1.54, 5.0, 37.83], [-0.01, 3.63, 37.91], [-0.01, 7.58, 37.55], [-0.01, 3.81, 35.7], [-0.01, 7.71, 35.51], [-1.54, 6.21, 35.4], [-0.01, 8.09, 33.46], [-1.54, 6.56, 33.32], [-0.01, 5.03, 33.17], [-1.54, 6.89, 31.23], [-0.01, 5.36, 31.09], [-1.54, 3.85, 30.93], [-0.01, 5.64, 29.0], [-1.55, 4.17, 28.78], [-1.53, 8.07, 28.82], [-1.59, 4.44, 26.62], [-3.17, 2.92, 26.75], [0.0, 6.92, 26.64], [1.53, 5.0, 37.83], [3.07, 3.63, 37.91], [3.06, 7.58, 37.55], [3.07, 3.81, 35.7], [3.07, 7.71, 35.51], [1.53, 6.21, 35.4], [3.07, 8.09, 33.46], [1.53, 6.56, 33.32], [3.07, 5.03, 33.17], [1.53, 6.89, 31.23], [3.07, 5.37, 31.09], [1.53, 3.85, 30.93], [3.07, 5.67, 29.0], [1.54, 4.17, 28.78], [1.53, 8.07, 28.82], [1.58, 4.44, 26.63], [-0.0, 2.97, 26.71], [3.08, 6.96, 26.63]], "relaxed_positions_A": [[-1.93, 7.77, 7.49], [-3.85, 6.64, 6.89], [-3.84, 5.44, 8.94], [5.76, 4.08, 9.02], [-1.92, 8.14, 10.95], [-3.84, 6.77, 10.91], [-3.84, 5.43, 12.85], [-1.92, 9.51, 12.85], [-1.92, 8.15, 14.77], [-3.84, 6.79, 14.77], [-3.84, 5.43, 16.69], [-1.92, 9.51, 16.69], [-1.92, 8.15, 18.61], [-3.84, 6.79, 18.61], [-3.83, 5.44, 20.55], [-1.94, 9.48, 20.57], [-1.88, 8.21, 22.59], [-3.75, 6.76, 22.51], [-3.64, 5.43, 24.48], [5.83, 4.33, 24.45], [1.92, 2.34, 7.49], [-0.01, 1.2, 6.89], [-0.0, 0.0, 8.94], [1.92, 4.08, 9.02], [1.92, 2.7, 10.95], [-0.0, 1.34, 10.91], [0.0, 0.0, 12.85], [1.92, 4.08, 12.85], [1.92, 2.72, 14.77], [0.0, 1.36, 14.77], [0.0, 0.0, 16.69], [1.92, 4.08, 16.69], [1.92, 2.72, 18.61], [0.0, 1.36, 18.61], [-0.0, 10.77, 20.44], [1.93, 4.09, 20.5], [1.97, 2.61, 22.29], [-0.0, 1.37, 22.21], [0.0, 0.46, 24.29], [1.83, 3.71, 24.3], [1.92, 7.77, 7.49], [-0.01, 6.64, 6.89], [-0.0, 5.44, 8.94], [-5.77, 4.08, 9.02], [1.92, 8.14, 10.95], [-0.0, 6.77, 10.91], [0.0, 5.43, 12.85], [1.92, 9.51, 12.85], [1.92, 8.15, 14.77], [0.0, 6.79, 14.77], [0.0, 5.43, 16.69], [1.92, 9.51, 16.69], [1.92, 8.15, 18.61], [0.0, 6.79, 18.61], [-0.0, 5.47, 20.59], [1.94, 9.48, 20.57], [1.88, 8.21, 22.59], [-0.0, 6.77, 22.59], [-0.0, 5.25, 24.42], [-5.83, 4.32, 24.45], [-1.93, 2.34, 7.49], [3.84, 6.64, 6.89], [3.84, 5.44, 8.94], [-1.92, 4.08, 9.02], [-1.92, 2.7, 10.95], [3.84, 6.77, 10.91], [3.84, 5.43, 12.85], [-1.92, 4.08, 12.85], [-1.92, 2.72, 14.77], [3.84, 6.79, 14.77], [3.84, 5.43, 16.69], [-1.92, 4.08, 16.69], [-1.92, 2.72, 18.61], [3.84, 6.79, 18.61], [3.83, 5.44, 20.55], [-1.93, 4.09, 20.5], [-1.97, 2.61, 22.29], [3.75, 6.76, 22.52], [3.63, 5.43, 24.48], [-1.84, 3.71, 24.3], [0.0, 10.47, 37.85], [1.53, 9.1, 37.93], [1.53, 2.18, 37.57], [1.53, 9.27, 35.72], [1.53, 2.31, 35.53], [-0.0, 0.81, 35.41], [1.53, 2.69, 33.48], [-0.0, 1.16, 33.34], [-6.15, 5.06, 33.19], [-0.0, 1.48, 31.25], [-6.15, 5.41, 31.07], [-0.0, 9.33, 30.97], [-6.18, 5.75, 28.94], [-0.0, 9.66, 28.8], [-0.0, 2.68, 28.69], [-0.0, 9.88, 26.53], [-1.48, 8.33, 26.85], [1.56, 1.75, 26.31], [-4.61, 5.03, 37.85], [-3.08, 3.66, 37.93], [-3.08, 7.61, 37.57], [-3.08, 3.84, 35.72], [-3.08, 7.75, 35.53], [-4.61, 6.24, 35.41], [-3.08, 8.12, 33.48], [-4.61, 6.59, 33.34], [-3.08, 5.06, 33.19], [-4.61, 6.92, 31.25], [-3.08, 5.4, 31.1], [-4.62, 3.89, 30.95], [-3.07, 5.72, 29.02], [-4.63, 4.22, 28.85], [3.08, 2.67, 28.74], [-4.7, 4.52, 26.76], [1.48, 8.33, 26.85], [-3.03, 7.03, 26.6], [4.61, 5.03, 37.85], [-1.54, 9.1, 37.93], [-1.54, 2.18, 37.57], [-1.54, 9.27, 35.72], [-1.54, 2.31, 35.53], [4.61, 6.24, 35.41], [-1.54, 2.69, 33.48], [4.61, 6.59, 33.34], [6.15, 5.06, 33.19], [4.61, 6.92, 31.25], [6.14, 5.41, 31.07], [4.62, 3.89, 30.95], [6.18, 5.75, 28.94], [4.63, 4.22, 28.85], [-3.08, 2.67, 28.74], [4.7, 4.52, 26.76], [3.18, 3.0, 26.75], [-1.57, 1.75, 26.31], [-1.54, 5.03, 37.85], [-0.0, 3.66, 37.93], [-0.01, 7.61, 37.57], [-0.0, 3.84, 35.72], [-0.0, 7.75, 35.53], [-1.54, 6.24, 35.41], [-0.0, 8.12, 33.48], [-1.54, 6.59, 33.34], [-0.0, 5.06, 33.19], [-1.54, 6.92, 31.25], [-0.0, 5.39, 31.09], [-1.54, 3.88, 30.94], [-0.0, 5.69, 28.99], [-1.56, 4.22, 28.8], [-1.52, 8.08, 28.82], [-1.58, 4.55, 26.63], [-3.19, 3.0, 26.75], [-0.0, 6.97, 26.56], [1.54, 5.03, 37.85], [3.07, 3.66, 37.93], [3.07, 7.61, 37.57], [3.07, 3.84, 35.72], [3.07, 7.75, 35.53], [1.53, 6.24, 35.41], [3.07, 8.12, 33.48], [1.53, 6.59, 33.34], [3.07, 5.06, 33.19], [1.53, 6.92, 31.25], [3.07, 5.4, 31.1], [1.53, 3.88, 30.94], [3.07, 5.72, 29.02], [1.55, 4.22, 28.8], [1.52, 8.08, 28.82], [1.58, 4.56, 26.63], [-0.0, 3.05, 26.71], [3.03, 7.03, 26.6]], "largest_force_eV_per_A": 0.049}, "run_times": ["structure search with the learned potential PET-MAD and D3 (170 atoms): 252 s on 16 vCPUs (Intel Xeon).", "r²SCAN+rVV10 potentials and edges of a bulk crystal in our DFT code (2 atoms): 3 s on 16 vCPUs (AMD EPYC).", "HSE06 band edges of a bulk crystal in our DFT code (2 atoms): 8 s on 16 vCPUs (Intel Xeon).", "r²SCAN+rVV10 relaxation of a slab in our DFT code, 3 runs (80 to 170 atoms): 44 to 285 s each on 16 vCPUs (AMD EPYC, Intel Xeon).", "r²SCAN+rVV10 single point of a slab in our DFT code (170 atoms): 179 s on 60 vCPUs (AMD EPYC).", "r²SCAN+rVV10 single point of a slab in our DFT code, 2 runs (80 to 90 atoms): 56 to 119 s each on 16 vCPUs (AMD EPYC)."]}